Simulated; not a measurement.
{"material": "Pm-3m Ni₃Si(110) on P6₃/m Si₃N₄(10-10)", "family": "metals on semiconductors and insulators", "design": {"substrate": "Si3N4", "film": "Ni3Si", "fit": 1}, "method": "One abrupt interface between two stoichiometric slabs in vacuum, at 0 K, with the film strained to the substrate. Each crystal was relaxed beforehand in r²SCAN+rVV10 in VASP. The learned potential PET-MAD ranked its faces and endings, and with D3 chose the arrangement, and but for a ferromagnet set the film's thinning and inner displacements and each slab's far face, which DFT holds as they are. r²SCAN+rVV10 in our DFT code (PAW, 480 eV, dipole correction) relaxed up to 6 Å on each side of the interface, and the same atoms of each slab alone, for up to three pairs of endings. The values are those of the pair with the highest work of separation less what its two cuts cost in the potential. Band edges are those of the unstrained bulk crystals in HSE06, plus any spin–orbit shift from r²SCAN in VASP, lined up by the atoms' potentials in each slab's middle, and followed to the interface along any field there.", "check_against_measurements": {"summary": "The barriers were compared with published measurements on 249 pairs, whatever face was measured and with a pair's two barriers related by its measured gap, and were 0.45 eV off for electrons and 0.53 for holes (root mean square), with the largest misses on wide gaps. Their differences between two substrates under one metal beat predicting none, though for electrons only narrowly without the gaps of over 5 eV, but those between two metals on one substrate didn't: they were 0.44 eV off against 0.38, though 70% of those measured at 0.2 eV or more had the right sign. The works were compared with those of 62 pairs, mostly from liquid drops on ceramics or glass and then raised by 28% (the median by which the solid metals' calculated surface energies exceed their liquids' measured surface tensions), and were 0.76 J/m² too high on average, most of all on nitrides, SiC and diamond, and their differences were worse than predicting none (1.04 against 0.54 J/m²). The dipole is unchecked. Where two metals' barriers were calculated to differ by 0.65 eV or more, the measured difference was typically a third of that, so a ranking of metals is the calculation's, and may not hold in real contacts. The 25 electron barriers that were calculated at 0.6 eV or less, with 1.5 eV or more for holes, were 0.5 eV too low on average. About a fifth of the library was added after this comparison: most of its magnets, ordered alloys and semimetals, every crystal of over 24 atoms, and those with Pr, Nd or a noble gas. Eleven electron barriers with those metals, seven of them Cr's, were then 0.77 eV off, or 0.43 without Cr on BN, which was 2.2 eV too low. Three more were stopped unfinished.", "properties": {"electron barrier": {"bar": "missed, with an error in a change of substrate of 0.63 eV, against a bar of 0.40 and 1.31 for predicting no change", "least_change_taken_as_resolved": "0.65 eV"}, "hole barrier": {"bar": "missed, with an error in a change of substrate of 0.80 eV, against a bar of 0.40 and 1.71 for predicting no change", "least_change_taken_as_resolved": "0.8 eV"}}, "failed": {"a barrier's change between two metals on one substrate": "an error of 0.44 eV, against a bar of 0.40 and 0.38 for predicting no change", "work of separation": "an error in a change of 1.04 J/m², against a bar of 0.45 and 0.54 for predicting no change"}}, "known_limit": "Against measurements of liquid metals on crystals with a gap, this method's works of separation did worse than predicting no change. They are those of ideal, clean faces, and can be many times the measured ones, above all on diamond, SiC and nitrides. Where a line on other endings gives only their values, their warnings weren't printed. Such an ending may have a field, charge in its bands, next to no gap or rearranged atoms, as about half of those in a test of junctions did.", "warnings": ["Nothing tests whether the two crystals would react, or whether this interface could be grown. Other faces, endings or oxygen contents can give very different values."], "caution": "Some of these results are doubtful; see the notes after them.", "substrate": {"formula": "Si3N4", "space_group": "P6_3/m", "lattice_lengths_A": [7.597, 7.597, 2.903], "face": "(10-10)", "cells_in_the_ending": 1, "outer_planes_before_relaxing": "Si, N₃ at 0.6 Å, Si at 1.1 Å, Si at 1.5 Å", "hse06_gap_eV": 5.79, "spin_orbit_coupling_included": false, "bare_ionisation_energy_eV": 7.41, "bare_electron_affinity_eV": 1.62}, "film": {"formula": "Ni3Si", "space_group": "Pm-3m", "lattice_lengths_A": [3.458, 3.458, 3.458], "face": "(110)", "cells_in_the_ending": 1, "outer_planes_before_relaxing": "Ni₂, NiSi at 1.2 Å, Ni₂ at 2.4 Å", "bare_work_function_eV": 4.57}, "fit": "4 cells of Ni₃Si(110) on 3 of Si₃N₄(10-10), with [1-1-2] along [1-213], in 66.2 Å² and 206 atoms; the film is strained by +2.8% and −4.9% in the plane and +1.1% along its normal", "values": {"electron_barrier_eV": 3.46, "hole_barrier_eV": 2.33, "work_of_separation_J_per_m2": 3.09, "shortest_distance_across_A": 1.89, "interface_dipole_eV": -0.5}, "standard_errors": {}, "definitions": {"electron_barrier_eV": "The substrate's conduction edge less the Fermi level.", "hole_barrier_eV": "The Fermi level less the substrate's valence edge.", "work_of_separation_J_per_m2": "The energy to part the interface into two relaxed slabs, with the film still strained.", "shortest_distance_across_A": "The shortest distance between an atom of the substrate and one of the film.", "interface_dipole_eV": "How far joining raises the film's levels against the substrate's, from where a common vacuum level puts them."}, "search": ["the learned potential PET-MAD, with D3's dispersion, relaxed 32 placings of 3 pairs of endings, and has a work of separation of 3.14 J/m² for this one", "Si₃N₄ ends, before relaxing and in one cell of its face, in Si, N₃ at 0.6 Å, Si at 1.1 Å, Si at 1.5 Å", "Ni₃Si ends, before relaxing and in one cell of its face, in Ni₂, NiSi at 1.2 Å, Ni₂ at 2.4 Å"], "other_endings": ["in the same DFT with Ni₃Si ending in Ni, NiSi at 1.2 Å, Ni₂ at 2.4 Å, which ranks 0.51 J/m² behind: electron barrier 3.38 eV, hole barrier 2.41 eV, dipole −0.89 eV and work of separation 2.82 J/m²", "in the same DFT with Ni₃Si ending in NiSi, Ni₂ at 1.2 Å, NiSi at 2.4 Å, which ranks 1.03 J/m² behind: electron barrier 3.67 eV, hole barrier 2.12 eV, dipole −0.62 eV and work of separation 2.06 J/m²"], "bonding": "shortest distance across 1.89 Å (Ni–N, the film's atom first); contacts within 1.17 times their covalent radii and 0.7 Å of both atoms' shortest: Ni–N 12.1 per nm² at 1.89–2.19 Å, Ni–Si 9.1 per nm² at 2.11–2.59 Å", "structure": {"cell_A": [[2.903, 7.597, 0.0], [-8.708, 0.0, 0.0], [0.0, 0.0, 44.8]], "symbols": "Si N N N Si Si N N Si Si N N N Si Si N N N Si Si N N Si Si N N N Si Si N N N Si Si N N Si Si N N N Si Si N N N Si Si N N Si Si N N N Si Si N N N Si Si N N Si Si N N N Si Si N N N Si Si N N Si Si N N N Si Si N N N Si Si N N Si Si N N N Si Si N N N Si Si N N Si Si N N N Si Si N N N Si Si N N Si Si N N N Si Ni Si Ni Ni Ni Si Ni Ni Ni Si Ni Ni Ni Si Ni Ni Ni Si Ni Ni Ni Si Ni Ni Ni Si Ni Ni Ni Si Ni Ni Ni Si Ni Ni Ni Si Ni Ni Ni Si Ni Ni Ni Si Ni Ni Ni Si Ni Ni Ni Si Ni Ni Ni Si Ni Ni Ni Si Ni Ni Ni Si Ni Ni Ni Si Ni Ni Ni Si Ni Ni Ni Si Ni Ni", "substrate_atoms": 126, "positions_from_the_learned_potential_A": [[-5.08, 7.37, 7.34], [-3.63, 3.79, 7.16], [-3.63, 6.57, 7.28], [-5.08, 1.39, 7.46], [-3.63, 2.33, 7.87], [-3.63, 5.01, 8.23], [-5.08, 5.27, 9.19], [-3.63, 2.35, 9.62], [-5.08, 2.41, 10.57], [-5.08, 5.4, 10.93], [-3.63, 6.23, 11.37], [-5.08, 1.01, 11.58], [-5.08, 3.8, 11.59], [-3.63, 0.22, 12.08], [-5.08, 3.58, 13.31], [-3.63, 7.6, 13.79], [-3.63, 2.78, 13.81], [-5.08, 5.17, 14.01], [-3.63, 6.0, 14.46], [-3.63, 1.38, 14.84], [-5.08, 1.41, 15.78], [-3.63, 6.19, 16.19], [-5.08, 6.22, 17.13], [-5.08, 1.59, 17.51], [-3.63, 2.43, 17.96], [-5.08, 4.82, 18.16], [-5.08, 0.0, 18.18], [-3.63, 4.01, 18.66], [-5.08, 7.38, 19.89], [-3.64, 3.81, 20.37], [-3.63, 6.58, 20.41], [-5.07, 1.38, 20.59], [-3.62, 2.22, 21.01], [-3.64, 5.17, 21.42], [-5.09, 5.19, 22.43], [-3.59, 2.43, 22.73], [-5.07, 2.36, 23.6], [-5.08, 5.19, 24.18], [-3.61, 6.01, 24.62], [-5.07, 0.77, 24.24], [-5.06, 3.58, 24.82], [-3.72, 0.05, 25.0], [-2.18, 7.37, 7.34], [-0.72, 3.79, 7.16], [-0.73, 6.57, 7.28], [-2.18, 1.39, 7.46], [-0.73, 2.33, 7.87], [-0.73, 5.01, 8.23], [-2.18, 5.27, 9.19], [-0.73, 2.35, 9.62], [-2.18, 2.41, 10.57], [-2.18, 5.4, 10.93], [-0.73, 6.23, 11.37], [-2.18, 1.01, 11.58], [-2.18, 3.8, 11.59], [-0.73, 0.22, 12.08], [-2.18, 3.58, 13.31], [-0.73, 7.6, 13.79], [-0.73, 2.78, 13.81], [-2.18, 5.17, 14.01], [-0.73, 6.0, 14.46], [-0.73, 1.38, 14.84], [-2.18, 1.41, 15.78], [-0.73, 6.19, 16.19], [-2.18, 6.22, 17.13], [-2.18, 1.59, 17.51], [-0.73, 2.43, 17.96], [-2.18, 4.82, 18.16], [-2.18, 0.0, 18.18], [-0.73, 4.01, 18.66], [-2.18, 7.38, 19.89], [-0.72, 3.8, 20.37], [-0.72, 6.58, 20.41], [-2.18, 1.38, 20.56], [-0.73, 2.2, 21.02], [-0.72, 5.18, 21.42], [-2.18, 5.21, 22.34], [-0.74, 2.34, 22.74], [-2.17, 2.4, 23.73], [-2.16, 5.19, 24.06], [-0.73, 6.04, 24.52], [-2.2, 0.89, 24.65], [-2.14, 3.69, 24.78], [-0.74, 0.18, 25.34], [0.72, 7.37, 7.34], [-6.53, 3.79, 7.16], [2.18, 6.57, 7.28], [-7.98, 1.39, 7.46], [-6.53, 2.33, 7.87], [-6.53, 5.01, 8.23], [0.73, 5.27, 9.19], [-6.53, 2.35, 9.62], [0.73, 2.41, 10.57], [0.72, 5.4, 10.93], [2.18, 6.23, 11.37], [-7.98, 1.01, 11.58], [0.73, 3.8, 11.59], [-6.53, 0.22, 12.08], [0.73, 3.58, 13.31], [2.18, 7.6, 13.79], [-6.53, 2.78, 13.81], [0.73, 5.17, 14.01], [2.18, 6.0, 14.46], [-6.53, 1.38, 14.84], [-7.98, 1.41, 15.78], [2.18, 6.19, 16.19], [0.73, 6.22, 17.13], [-7.98, 1.59, 17.51], [-6.53, 2.43, 17.96], [0.73, 4.82, 18.16], [-7.98, 0.0, 18.18], [-6.53, 4.01, 18.66], [0.73, 7.38, 19.89], [-6.52, 3.81, 20.37], [2.18, 6.58, 20.42], [-7.98, 1.38, 20.57], [-6.53, 2.21, 21.0], [-6.53, 5.17, 21.44], [0.74, 5.19, 22.4], [-6.55, 2.41, 22.71], [0.71, 2.34, 23.65], [0.72, 5.22, 24.14], [2.17, 6.05, 24.72], [-8.01, 0.83, 24.55], [0.72, 3.62, 24.79], [-6.48, 0.1, 24.88], [-3.57, 4.57, 37.64], [-5.02, 6.47, 37.53], [1.51, 6.47, 36.49], [-5.75, 4.57, 36.49], [-5.02, 6.47, 35.19], [-3.57, 4.57, 35.23], [-5.74, 4.56, 33.99], [1.51, 6.47, 33.99], [-3.57, 4.57, 32.76], [-5.02, 6.47, 32.76], [1.5, 6.46, 31.53], [-5.75, 4.57, 31.53], [-5.01, 6.45, 30.34], [-3.57, 4.58, 30.33], [-5.78, 4.62, 29.01], [1.5, 6.49, 29.09], [-3.61, 4.62, 27.99], [-4.92, 6.51, 27.94], [1.92, 6.07, 26.78], [-6.54, 3.53, 25.97], [-0.67, 6.47, 37.64], [-5.02, 0.77, 37.53], [-7.19, 0.77, 36.49], [-2.85, 6.47, 36.49], [-5.02, 0.77, 35.19], [-0.66, 6.47, 35.23], [-2.84, 6.46, 33.99], [-7.2, 0.77, 33.99], [-0.66, 6.47, 32.76], [-5.02, 0.77, 32.76], [-7.19, 0.76, 31.56], [-2.82, 6.47, 31.52], [-5.03, 0.8, 30.32], [-0.66, 6.47, 30.29], [-2.77, 6.55, 29.06], [-7.26, 0.76, 29.15], [-0.64, 6.42, 27.72], [-4.97, 0.81, 27.66], [-7.27, 0.9, 26.74], [-2.96, 6.48, 26.66], [-6.47, 2.67, 37.64], [0.78, 4.57, 37.53], [-1.39, 4.57, 36.49], [0.05, 2.67, 36.49], [0.78, 4.57, 35.19], [-6.47, 2.67, 35.23], [0.06, 2.66, 33.99], [-1.39, 4.57, 33.99], [-6.47, 2.67, 32.76], [0.79, 4.57, 32.76], [-1.38, 4.57, 31.52], [0.06, 2.66, 31.53], [0.79, 4.55, 30.3], [-6.46, 2.68, 30.37], [0.0, 2.63, 29.06], [-1.37, 4.59, 29.04], [-6.43, 2.63, 28.07], [0.73, 4.53, 27.94], [-1.72, 4.37, 26.55], [0.04, 2.87, 26.6], [-0.67, 0.77, 37.64], [-2.12, 2.67, 37.53], [-4.29, 2.67, 36.49], [-2.85, 0.77, 36.49], [-2.12, 2.67, 35.19], [-0.66, 0.77, 35.23], [-2.84, 0.76, 33.99], [-4.29, 2.67, 33.99], [-0.66, 0.77, 32.76], [-2.12, 2.67, 32.76], [-4.29, 2.68, 31.53], [-2.85, 0.77, 31.53], [-2.13, 2.67, 30.31], [-0.68, 0.75, 30.31], [-2.88, 0.74, 29.07], [-4.27, 2.67, 29.06], [-0.68, 0.75, 27.73], [-2.11, 2.69, 27.94], [-4.35, 2.89, 26.6], [-2.78, 0.88, 26.71]], "relaxed_positions_A": [[-5.08, 7.37, 7.34], [-3.63, 3.79, 7.16], [-3.63, 6.57, 7.28], [-5.08, 1.39, 7.46], [-3.63, 2.33, 7.87], [-3.63, 5.01, 8.23], [-5.08, 5.27, 9.19], [-3.63, 2.35, 9.62], [-5.08, 2.41, 10.57], [-5.08, 5.4, 10.93], [-3.63, 6.23, 11.37], [-5.08, 1.01, 11.58], [-5.08, 3.8, 11.59], [-3.63, 0.22, 12.08], [-5.08, 3.58, 13.31], [-3.63, 7.6, 13.79], [-3.63, 2.78, 13.81], [-5.08, 5.17, 14.01], [-3.63, 6.0, 14.46], [-3.63, 1.38, 14.84], [-5.08, 1.41, 15.78], [-3.63, 6.19, 16.19], [-5.08, 6.22, 17.13], [-5.08, 1.59, 17.51], [-3.63, 2.43, 17.96], [-5.08, 4.82, 18.16], [-5.08, 0.0, 18.18], [-3.63, 4.01, 18.66], [-5.08, 7.38, 19.89], [-3.64, 3.81, 20.37], [-3.63, 6.58, 20.41], [-5.07, 1.38, 20.57], [-3.62, 2.22, 21.02], [-3.64, 5.18, 21.43], [-5.08, 5.2, 22.44], [-3.6, 2.43, 22.73], [-5.07, 2.35, 23.62], [-5.07, 5.2, 24.2], [-3.6, 6.03, 24.66], [-5.08, 0.77, 24.27], [-5.06, 3.58, 24.83], [-3.7, 0.07, 25.01], [-2.18, 7.37, 7.34], [-0.72, 3.79, 7.16], [-0.73, 6.57, 7.28], [-2.18, 1.39, 7.46], [-0.73, 2.33, 7.87], [-0.73, 5.01, 8.23], [-2.18, 5.27, 9.19], [-0.73, 2.35, 9.62], [-2.18, 2.41, 10.57], [-2.18, 5.4, 10.93], [-0.73, 6.23, 11.37], [-2.18, 1.01, 11.58], [-2.18, 3.8, 11.59], [-0.73, 0.22, 12.08], [-2.18, 3.58, 13.31], [-0.73, 7.6, 13.79], [-0.73, 2.78, 13.81], [-2.18, 5.17, 14.01], [-0.73, 6.0, 14.46], [-0.73, 1.38, 14.84], [-2.18, 1.41, 15.78], [-0.73, 6.19, 16.19], [-2.18, 6.22, 17.13], [-2.18, 1.59, 17.51], [-0.73, 2.43, 17.96], [-2.18, 4.82, 18.16], [-2.18, 0.0, 18.18], [-0.73, 4.01, 18.66], [-2.18, 7.38, 19.89], [-0.72, 3.81, 20.37], [-0.72, 6.58, 20.41], [-2.18, 1.38, 20.55], [-0.73, 2.21, 21.01], [-0.72, 5.18, 21.43], [-2.18, 5.21, 22.35], [-0.75, 2.38, 22.72], [-2.17, 2.41, 23.73], [-2.16, 5.21, 24.08], [-0.72, 6.05, 24.53], [-2.19, 0.9, 24.64], [-2.13, 3.7, 24.79], [-0.72, 0.19, 25.33], [0.72, 7.37, 7.34], [-6.53, 3.79, 7.16], [2.18, 6.57, 7.28], [-7.98, 1.39, 7.46], [-6.53, 2.33, 7.87], [-6.53, 5.01, 8.23], [0.73, 5.27, 9.19], [-6.53, 2.35, 9.62], [0.73, 2.41, 10.57], [0.72, 5.4, 10.93], [2.18, 6.23, 11.37], [-7.98, 1.01, 11.58], [0.73, 3.8, 11.59], [-6.53, 0.22, 12.08], [0.73, 3.58, 13.31], [2.18, 7.6, 13.79], [-6.53, 2.78, 13.81], [0.73, 5.17, 14.01], [2.18, 6.0, 14.46], [-6.53, 1.38, 14.84], [-7.98, 1.41, 15.78], [2.18, 6.19, 16.19], [0.73, 6.22, 17.13], [-7.98, 1.59, 17.51], [-6.53, 2.43, 17.96], [0.73, 4.82, 18.16], [-7.98, 0.0, 18.18], [-6.53, 4.01, 18.66], [0.73, 7.38, 19.89], [-6.52, 3.82, 20.37], [2.18, 6.58, 20.42], [-7.99, 1.38, 20.56], [-6.53, 2.21, 21.0], [-6.52, 5.18, 21.45], [0.74, 5.19, 22.4], [-6.54, 2.41, 22.71], [0.71, 2.33, 23.63], [0.72, 5.21, 24.15], [2.17, 6.04, 24.74], [-8.03, 0.79, 24.43], [0.72, 3.59, 24.8], [-6.51, 0.14, 24.95], [-3.58, 4.56, 37.7], [-5.03, 6.45, 37.59], [1.5, 6.45, 36.55], [-5.76, 4.56, 36.55], [-5.03, 6.45, 35.25], [-3.58, 4.55, 35.29], [-5.75, 4.55, 34.06], [1.5, 6.46, 34.05], [-3.58, 4.55, 32.83], [-5.03, 6.45, 32.83], [1.49, 6.45, 31.58], [-5.76, 4.55, 31.6], [-5.02, 6.44, 30.39], [-3.58, 4.56, 30.39], [-5.77, 4.61, 29.08], [1.49, 6.48, 29.12], [-3.6, 4.58, 28.08], [-4.95, 6.49, 28.01], [1.87, 6.08, 26.79], [-6.53, 3.55, 26.0], [-0.68, 6.45, 37.7], [-5.03, 0.76, 37.59], [-7.2, 0.76, 36.55], [-2.86, 6.45, 36.55], [-5.03, 0.76, 35.25], [-0.67, 6.45, 35.29], [-2.85, 6.45, 34.06], [-7.2, 0.76, 34.05], [-0.67, 6.45, 32.83], [-5.03, 0.75, 32.83], [-7.19, 0.73, 31.65], [-2.83, 6.43, 31.56], [-5.03, 0.77, 30.38], [-0.67, 6.45, 30.34], [-2.79, 6.56, 29.05], [-7.28, 0.78, 29.26], [-0.67, 6.4, 27.69], [-4.96, 0.8, 27.73], [-7.15, 0.82, 26.89], [-3.01, 6.36, 26.66], [-6.48, 2.66, 37.7], [0.77, 4.56, 37.59], [-1.4, 4.55, 36.55], [0.04, 2.66, 36.55], [0.78, 4.55, 35.25], [-6.48, 2.65, 35.29], [0.05, 2.65, 34.06], [-1.4, 4.56, 34.05], [-6.48, 2.65, 32.83], [0.78, 4.55, 32.83], [-1.38, 4.55, 31.58], [0.06, 2.63, 31.57], [0.78, 4.54, 30.34], [-6.46, 2.67, 30.42], [-0.02, 2.63, 29.08], [-1.38, 4.6, 29.08], [-6.47, 2.66, 28.1], [0.7, 4.53, 27.95], [-1.73, 4.31, 26.6], [0.07, 2.81, 26.62], [-0.68, 0.76, 37.7], [-2.13, 2.66, 37.59], [-4.3, 2.65, 36.55], [-2.86, 0.76, 36.55], [-2.13, 2.65, 35.25], [-0.67, 0.76, 35.29], [-2.85, 0.75, 34.06], [-4.3, 2.66, 34.05], [-0.67, 0.75, 32.83], [-2.13, 2.65, 32.83], [-4.3, 2.67, 31.59], [-2.85, 0.76, 31.59], [-2.14, 2.66, 30.36], [-0.7, 0.75, 30.35], [-2.88, 0.72, 29.11], [-4.31, 2.62, 29.11], [-0.65, 0.74, 27.7], [-2.12, 2.65, 28.01], [-4.37, 2.88, 26.65], [-2.79, 0.85, 26.75]], "largest_force_eV_per_A": 0.076}, "notes_on_the_results": {"warnings": ["Alone, the slab of Si₃N₄ has states deep in its gap, as a face that isn't fully reconstructed does. Its bare levels, the dipole and the work may therefore be far from a real surface's.", "The interface has rearranged, moving an atom of Ni in Ni₃Si by 1.4 Å. The work includes that, and another search could end elsewhere."]}, "run_times": ["structure search with the learned potential PET-MAD and D3 (206 atoms): 805 s on 16 vCPUs (Intel Xeon).", "r²SCAN+rVV10 potentials and edges of a bulk crystal in our DFT code (14 atoms): 7 s on 16 vCPUs (AMD EPYC).", "HSE06 band edges of a bulk crystal in our DFT code (14 atoms): 12 s on 16 vCPUs (AMD EPYC).", "r²SCAN+rVV10 relaxation of a slab in our DFT code, 7 runs (80 to 206 atoms): 34 to 564 s each on 16 vCPUs (AMD EPYC).", "r²SCAN+rVV10 single point of a slab in our DFT code, 7 runs (80 to 206 atoms): 43 to 560 s each on 16 vCPUs (AMD EPYC, Intel Xeon)."]}